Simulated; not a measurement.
{"formula": "Cs3KPb4", "space_group": "Cmcm", "property": "Bader charges", "method": {"name": "r²SCAN, with Bader's analysis of the density", "program": "our DFT code", "known_error": "In our tests on over 100 crystals, our DFT code's and VASP's mean charges of an element differed by 0.01 e in the median, and by about 0.3 e at most, in perchlorates, where our DFT code's match a calculation with all the electrons."}, "notes": ["Sites are numbered by element in the order of the structure's list, and are given only where an element's atoms differ by 0.05 e or more.", "A Bader charge is not an oxidation state: in a salt it's usually smaller, and in an alloy it also counts how the atoms share the space.", "Our own script averages the atoms' charges, and gives any maximum of the density on a bond between two like atoms of a non-metal or metalloid to those atoms.", "The values leave out spin–orbit coupling."], "caution": "The crystal's structure or ground state is in some doubt; see the notes after the results.", "structure": {"cell": {"a": 7.393, "b": 18.333, "c": 11.598}, "sites": [["Cs", "4c", 0, 0.2415, 0.25], ["Cs", "8f", 0, 0.3882, 0.5538], ["K", "4a", 0, 0, 0], ["Pb", "8f", 0, 0.1808, 0.6176], ["Pb", "8g", 0.2233, 0.9361, 0.25]], "relaxed_in": "r²SCAN", "starting_structure": "a guess, made by putting other elements into another crystal's structure, and relaxing or resizing it with learned potentials"}, "values": {"mean_charges_e": {"Cs": 0.69, "K": 0.71, "Pb": -0.69}, "charges_of_unlike_sites_e": {"Pb1": -0.65, "Pb2": -0.74}, "mean_basin_volumes_Å3": {"Cs": 48.4, "K": 25.3, "Pb": 55.3}}, "ground_state": {"method": "r²SCAN", "program": "our DFT code", "energy_above_hull_meV_per_atom": 23, "magnetic_order": "none"}, "notes_on_the_results": {"notes": ["The remaining notes are on the crystal's structure and ground state.", "Spin–orbit coupling narrows the gap in r²SCAN little, if at all. In our tests on such compounds of Pb, Bi or Po, that gap was typically 20 to 30% narrower than HSE06's, which may itself be too wide."]}, "run_times": {"this_property": ["Our DFT code, r²SCAN single point with Bader charges (16 atoms, 48 k-points): 55 s on 4 vCPUs (Intel Xeon)."]}}